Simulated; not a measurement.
{"material": "Cmcm CaTi₂O₄(001) on R-3m RbErO₂(0001)", "family": "metals on semiconductors and insulators", "design": {"substrate": "RbErO2", "film": "CaTi2O4", "fit": 1}, "method": "One abrupt interface between two stoichiometric slabs in vacuum, at 0 K, with the film strained to the substrate. Indices are on the axes of each space group's standard setting. Each crystal was relaxed beforehand in r²SCAN+rVV10 in VASP. The learned potential PET-MAD ranked its faces and endings, and with D3 chose the arrangement, and but for magnetic metals and some other magnets set the film's thinning and inner displacements and each slab's far face, which DFT holds as they are. r²SCAN+rVV10 in our DFT code (PAW, 480 eV, dipole correction) relaxed up to 6 Å on each side of the interface, and the same atoms of each slab alone, for up to three pairs of endings. The values are those of the pair with the highest work of separation less the cost of its two cuts, which is the potential's less what the bare slabs gain in DFT. Band edges are those of the unstrained bulk crystals in HSE06, plus any spin–orbit shift from r²SCAN in VASP, lined up by the atoms' potentials in each slab's middle, and followed to the interface along any field there.", "check_against_measurements": {"summary": "The barriers were compared with published measurements on 249 pairs, whatever face was measured and with a pair's two barriers related by its measured gap, and were 0.45 eV off for electrons and 0.53 for holes (root mean square), with the largest misses on wide gaps. Their differences between two substrates under one metal beat predicting none, though for electrons only narrowly without the gaps of over 5 eV, but those between two metals on one substrate didn't: they were 0.44 eV off against 0.38, though 70% of those measured at 0.2 eV or more had the right sign. The works were compared with those of 62 pairs, mostly from liquid drops on ceramics or glass and then raised by 28% (the median by which the solid metals' calculated surface energies exceed their liquids' measured surface tensions), and were 0.76 J/m² too high on average, most of all on nitrides, SiC and diamond, and their differences were worse than predicting none (1.04 against 0.54 J/m²). The dipole is unchecked. Where two metals' barriers were calculated to differ by 0.65 eV or more, the measured difference was typically a third of that, so a ranking of metals is the calculation's, and may not hold in real contacts. The 25 electron barriers that were calculated at 0.6 eV or less, with 1.5 eV or more for holes, were 0.5 eV too low on average. About a fifth of the library was added after this comparison: most of its magnets, ordered alloys and semimetals, every crystal of over 24 atoms, and those with Pr, Nd or a noble gas. Eleven electron barriers with those metals, seven of them Cr's, were then 0.77 eV off, or 0.43 without Cr on BN, which was 2.2 eV too low. Three more were stopped unfinished.", "properties": {"electron barrier": {"bar": "missed, with an error in a change of substrate of 0.63 eV, against a bar of 0.40 and 1.31 for predicting no change", "least_change_taken_as_resolved": "0.65 eV"}, "hole barrier": {"bar": "missed, with an error in a change of substrate of 0.80 eV, against a bar of 0.40 and 1.71 for predicting no change", "least_change_taken_as_resolved": "0.8 eV"}}, "failed": {"a barrier's change between two metals on one substrate": "an error of 0.44 eV, against a bar of 0.40 and 0.38 for predicting no change", "work of separation": "an error in a change of 1.04 J/m², against a bar of 0.45 and 0.54 for predicting no change"}}, "known_limit": "Against measurements of liquid metals on crystals with a gap, this method's works of separation did worse than predicting no change. They are those of ideal, clean faces, and can be many times the measured ones, above all on diamond, SiC and nitrides. Where our DFT code holds a lanthanide's 4f shell in the core, it uses pslibrary's PAW files with an added f projector. That projector was set by agreement with VASP, so a repeat in VASP isn't wholly independent.", "warnings": ["The 4f electrons of Er are held in the core, as for a trivalent atom, by pslibrary's PAW files with an added f projector that was set by agreement with VASP.", "Nothing tests how far the two crystals would react in time, or whether this interface could be grown. Other faces, endings or oxygen contents can give very different values."], "caution": "Some of these results are doubtful; see the notes after them.", "substrate": {"formula": "RbErO2", "space_group": "R-3m", "lattice_lengths_A": [3.425, 3.425, 19.4], "face": "(0001)", "cells_in_the_ending": 2, "outer_planes_before_relaxing": "Rb, O₂ at 2.1 Å", "on_the_relaxed_bare_face": "each element's outermost atom lies at a depth of 0.0 Å for Rb, 1.8 Å for O and 2.9 Å for Er", "hse06_gap_eV": 5.09, "r2scan_rvv10_gap_without_spin_orbit_coupling_eV": 4.09, "spin_orbit_coupling_included": true, "bare_ionisation_energy_eV": 2.19, "bare_electron_affinity_eV": -2.9}, "film": {"formula": "CaTi2O4", "space_group": "Cmcm", "lattice_lengths_A": [3.07, 9.7, 10.027], "face": "(001)", "cells_in_the_ending": 1, "outer_planes_before_relaxing": "O, Ti at 0.4 Å, O at 1.1 Å, Ti at 1.7 Å", "on_the_relaxed_bare_face": "each element's outermost atom lies at a depth of 0.0 Å for O, 0.6 Å for Ti and 3.5 Å for Ca", "note": "The lattice lengths are the unstrained crystal's, and the bare levels the strained film's.", "bare_work_function_eV": 2.87}, "fit": "4 cells of CaTi₂O₄(001) on 6 of RbErO₂(0001), with [310] along [1-210], in 60.9 Å² and 156 atoms; the film is strained by +2.5% and −0.2% in the plane and −0.7% along its normal", "values": {"electron_barrier_eV": 4.4, "hole_barrier_eV": 0.69, "work_of_separation_J_per_m2": 0.26, "shortest_distance_across_A": 3.06, "interface_dipole_eV": 1.37}, "standard_errors": {}, "definitions": {"electron_barrier_eV": "The substrate's conduction edge less the Fermi level.", "hole_barrier_eV": "The Fermi level less the substrate's valence edge.", "work_of_separation_J_per_m2": "The energy to part the interface into two relaxed slabs, with the film still strained.", "shortest_distance_across_A": "The shortest distance between an atom of the substrate and one of the film.", "interface_dipole_eV": "How far joining raises the film's levels against the substrate's, from where a common vacuum level puts them."}, "search": ["the learned potential PET-MAD, with D3's dispersion, relaxed 32 placings of 2 pairs of endings, and has a work of separation of 0.39 J/m² for this one", "RbErO₂(0001) is made neutral by a partly filled outer plane, and ends, before relaxing and in 2 cells of its face, in Rb, O₂ at 2.1 Å", "CaTi₂O₄ ends, before relaxing and in one cell of its face, in O, Ti at 0.4 Å, O at 1.1 Å, Ti at 1.7 Å", "the potential has no spin, and was given Y in place of Er"], "other_endings": ["in the same DFT with CaTi₂O₄ ending in CaO, O at 1.4 Å, Ti at 1.9 Å, O at 2.5 Å, which ranks 0.15 J/m² behind: electron barrier 4.06 eV, hole barrier 1.03 eV, dipole +1.41 eV and work of separation 0.13 J/m², with a bare work function of 2.58 eV for CaTi₂O₄ and Ca–Rb nearest across (its joined cell's furthest atom, of Rb, moved 0.34 Å; less sure, for states deep in a bare slab's gap)"], "bonding": "shortest distance across 3.06 Å (O–Rb, the film's atom first); contacts within 1.17 times their covalent radii and 0.7 Å of both atoms' shortest: O–Rb 3.3 per nm² at 3.06–3.33 Å, Ti–Rb 3.3 per nm² at 3.42–3.80 Å", "structure": {"cell_A": [[-6.85, 0.0, 0.0], [-1.712, -8.898, 0.0], [0.0, 0.0, 50.4]], "symbols": "Rb O O Er Er O O Rb Rb O O Er Er O O Rb Rb O O Er Er O O Rb Rb O O Er Er O O Rb Rb O O Er Er O O Rb Rb O O Er Er O O Rb Rb O O Er Er O O Rb Rb O O Er Er O O Rb Rb O O Er Er O O Rb Ca O O Ti O Ti O Ca O O Ti O Ti O Ca O O Ti O Ti O Ca O O Ti O Ti O Ca O O Ti O Ti O Ca O O Ti O Ti O Ca O O Ti O Ti O Ca O O Ti O Ti O Ca O O Ti O Ti O Ca O O Ti O Ti O Ca O O Ti O Ti O Ca O O Ti O Ti O", "substrate_atoms": 72, "positions_from_the_learned_potential_A": [[-6.98, -6.01, 7.65], [-1.67, -6.89, 9.61], [-5.2, -6.96, 9.5], [-5.13, -4.94, 10.6], [-6.86, -7.91, 10.75], [-6.83, -5.92, 11.89], [-0.04, -0.02, 11.83], [-5.14, -6.92, 13.94], [-1.71, -6.92, 13.94], [-6.85, -7.91, 16.04], [-5.14, -4.94, 16.04], [-8.56, -8.9, 17.17], [-6.85, -5.93, 17.17], [-5.14, -6.92, 18.3], [-1.71, -6.92, 18.3], [-5.14, -4.94, 20.4], [-6.85, -7.91, 20.4], [-6.87, -5.95, 22.4], [-3.39, -5.91, 22.46], [-1.73, -6.93, 23.72], [-5.12, -6.92, 23.57], [-5.18, -4.97, 24.68], [-6.79, -7.88, 24.8], [-6.68, -5.87, 26.64], [-3.55, -0.08, 7.65], [-5.1, -0.96, 9.61], [-1.78, -1.02, 9.5], [-3.42, -7.9, 10.6], [-3.44, -1.98, 10.75], [-5.12, -8.88, 11.89], [-5.18, -2.98, 11.83], [-1.71, -0.99, 13.94], [-5.14, -0.99, 13.94], [-3.42, -1.98, 16.04], [-3.42, -7.91, 16.04], [-5.14, -2.97, 17.17], [-5.14, -8.9, 17.17], [-1.71, -0.99, 18.3], [-5.14, -0.99, 18.3], [-3.42, -7.91, 20.4], [-3.42, -1.98, 20.4], [-3.44, -0.01, 22.39], [-8.53, -8.87, 22.45], [-5.14, -1.0, 23.68], [-1.7, -0.98, 23.58], [-3.48, -7.94, 24.71], [-3.37, -1.94, 24.79], [-3.5, -0.01, 26.71], [-1.84, -3.04, 7.65], [-3.38, -3.93, 9.61], [-6.92, -3.99, 9.5], [-6.84, -1.97, 10.6], [-1.73, -4.95, 10.75], [-1.69, -2.95, 11.89], [-3.46, -5.95, 11.83], [-6.85, -3.95, 13.94], [-3.42, -3.95, 13.94], [-1.71, -4.94, 16.04], [-6.85, -1.98, 16.04], [-3.42, -5.93, 17.17], [-1.71, -2.97, 17.17], [-6.85, -3.95, 18.3], [-3.42, -3.95, 18.3], [-6.85, -1.98, 20.4], [-1.71, -4.94, 20.4], [-1.73, -2.97, 22.4], [-5.09, -2.95, 22.44], [-3.42, -3.96, 23.72], [-6.84, -3.95, 23.55], [-6.87, -2.0, 24.67], [-1.64, -4.9, 24.79], [-1.48, -2.85, 26.72], [-3.84, -2.37, 42.71], [-1.32, -4.65, 42.75], [-3.98, -4.32, 41.51], [-1.86, -4.16, 41.06], [-6.75, -3.88, 40.36], [-4.77, -3.61, 39.73], [-2.67, -3.43, 39.33], [-2.9, -5.3, 37.92], [-5.24, -3.17, 37.92], [-2.66, -3.43, 36.49], [-4.77, -3.6, 36.06], [-6.75, -3.88, 35.43], [-1.87, -4.16, 34.79], [-3.98, -4.33, 34.36], [-3.77, -2.44, 33.0], [-1.41, -4.59, 32.95], [-3.96, -4.35, 31.62], [-1.84, -4.2, 31.05], [-6.69, -3.94, 30.5], [-4.66, -3.7, 30.04], [-2.75, -3.36, 29.44], [-1.7, -0.15, 42.71], [-6.03, -2.42, 42.75], [-1.84, -2.09, 41.51], [-6.57, -1.94, 41.06], [-4.61, -1.65, 40.36], [-2.63, -1.38, 39.73], [-0.53, -1.21, 39.33], [-0.76, -3.08, 37.92], [-3.1, -0.95, 37.92], [-0.52, -1.21, 36.49], [-2.63, -1.37, 36.06], [-4.61, -1.65, 35.43], [-6.58, -1.94, 34.79], [-1.84, -2.11, 34.36], [-1.63, -0.21, 33.0], [-6.12, -2.36, 32.94], [-1.82, -2.13, 31.64], [-6.54, -1.97, 31.04], [-4.56, -1.71, 30.49], [-2.53, -1.48, 30.09], [-0.65, -1.16, 29.43], [-8.12, -6.82, 42.71], [-3.89, -0.2, 42.75], [-8.26, -8.77, 41.51], [-6.14, -8.61, 41.06], [-4.18, -8.33, 40.36], [-2.2, -8.05, 39.73], [-6.96, -7.88, 39.33], [-5.47, -0.85, 37.92], [-2.67, -7.62, 37.92], [-6.94, -7.88, 36.49], [-2.2, -8.04, 36.06], [-4.18, -8.33, 35.43], [-6.15, -8.61, 34.79], [-8.26, -8.78, 34.36], [-8.05, -6.89, 32.99], [-3.98, -0.14, 32.95], [-8.24, -8.8, 31.61], [-6.12, -8.65, 31.04], [-4.12, -8.38, 30.49], [-2.09, -8.15, 30.02], [-7.02, -7.81, 29.41], [-5.98, -4.6, 42.71], [-3.46, -6.87, 42.75], [-6.12, -6.54, 41.51], [-4.0, -6.39, 41.06], [-2.04, -6.1, 40.36], [-6.91, -5.83, 39.73], [-4.81, -5.66, 39.33], [-5.04, -7.53, 37.92], [-7.38, -5.4, 37.92], [-4.8, -5.66, 36.49], [-6.91, -5.82, 36.06], [-2.04, -6.1, 35.43], [-4.01, -6.39, 34.79], [-6.12, -6.55, 34.36], [-5.91, -4.66, 32.99], [-3.55, -6.81, 32.94], [-6.1, -6.58, 31.64], [-3.98, -6.42, 31.04], [-1.98, -6.17, 30.5], [-6.81, -5.93, 30.08], [-4.92, -5.6, 29.44]], "relaxed_positions_A": [[-6.98, -6.01, 7.65], [-1.67, -6.89, 9.61], [-5.2, -6.96, 9.5], [-5.13, -4.94, 10.6], [-6.86, -7.91, 10.75], [-6.83, -5.92, 11.89], [-0.04, -0.02, 11.83], [-5.14, -6.92, 13.94], [-1.71, -6.92, 13.94], [-6.85, -7.91, 16.04], [-5.14, -4.94, 16.04], [-8.56, -8.9, 17.17], [-6.85, -5.93, 17.17], [-5.14, -6.92, 18.3], [-1.71, -6.92, 18.3], [-5.14, -4.94, 20.4], [-6.85, -7.91, 20.4], [-6.87, -5.95, 22.47], [-3.38, -5.91, 22.53], [-1.73, -6.92, 23.72], [-5.12, -6.91, 23.57], [-5.18, -4.96, 24.68], [-6.78, -7.87, 24.79], [-6.68, -5.85, 26.59], [-3.55, -0.08, 7.65], [-5.1, -0.96, 9.61], [-1.78, -1.02, 9.5], [-3.42, -7.9, 10.6], [-3.44, -1.98, 10.75], [-5.12, -8.88, 11.89], [-5.18, -2.98, 11.83], [-1.71, -0.99, 13.94], [-5.14, -0.99, 13.94], [-3.42, -1.98, 16.04], [-3.42, -7.91, 16.04], [-5.14, -2.97, 17.17], [-5.14, -8.9, 17.17], [-1.71, -0.99, 18.3], [-5.14, -0.99, 18.3], [-3.42, -7.91, 20.4], [-3.42, -1.98, 20.4], [-3.44, -0.01, 22.47], [-8.53, -8.87, 22.53], [-5.14, -1.0, 23.69], [-1.7, -0.98, 23.59], [-3.48, -7.93, 24.71], [-3.36, -1.94, 24.8], [-3.42, 0.05, 26.64], [-1.84, -3.04, 7.65], [-3.38, -3.93, 9.61], [-6.92, -3.99, 9.5], [-6.84, -1.97, 10.6], [-1.73, -4.95, 10.75], [-1.69, -2.95, 11.89], [-3.46, -5.95, 11.83], [-6.85, -3.95, 13.94], [-3.42, -3.95, 13.94], [-1.71, -4.94, 16.04], [-6.85, -1.98, 16.04], [-3.42, -5.93, 17.17], [-1.71, -2.97, 17.17], [-6.85, -3.95, 18.3], [-3.42, -3.95, 18.3], [-6.85, -1.98, 20.4], [-1.71, -4.94, 20.4], [-1.74, -2.97, 22.48], [-5.09, -2.94, 22.52], [-3.43, -3.96, 23.72], [-6.84, -3.94, 23.56], [-6.88, -2.0, 24.67], [-1.64, -4.9, 24.79], [-1.54, -2.87, 26.65], [-3.85, -2.38, 42.68], [-1.33, -4.65, 42.71], [-3.99, -4.32, 41.48], [-1.86, -4.17, 41.02], [-6.75, -3.89, 40.33], [-4.78, -3.61, 39.7], [-2.68, -3.44, 39.3], [-2.91, -5.31, 37.89], [-5.25, -3.18, 37.89], [-2.67, -3.44, 36.46], [-4.78, -3.6, 36.03], [-6.75, -3.89, 35.4], [-1.88, -4.17, 34.76], [-3.99, -4.34, 34.33], [-3.77, -2.46, 32.95], [-1.42, -4.6, 32.91], [-3.97, -4.36, 31.57], [-1.84, -4.21, 31.02], [-6.72, -3.92, 30.44], [-4.66, -3.72, 29.95], [-2.77, -3.37, 29.4], [-1.71, -0.15, 42.68], [-6.04, -2.43, 42.71], [-1.85, -2.1, 41.48], [-6.57, -1.94, 41.02], [-4.61, -1.66, 40.33], [-2.64, -1.39, 39.7], [-0.54, -1.22, 39.3], [-0.77, -3.08, 37.89], [-3.11, -0.96, 37.89], [-0.53, -1.21, 36.46], [-2.64, -1.38, 36.03], [-4.61, -1.66, 35.4], [-6.58, -1.95, 34.76], [-1.85, -2.11, 34.33], [-1.62, -0.23, 32.95], [-6.12, -2.38, 32.91], [-1.82, -2.14, 31.59], [-6.55, -1.98, 31.01], [-4.58, -1.71, 30.45], [-2.55, -1.47, 30.0], [-0.65, -1.15, 29.39], [-8.13, -6.83, 42.68], [-3.9, -0.2, 42.71], [-8.27, -8.77, 41.48], [-6.15, -8.62, 41.02], [-4.18, -8.33, 40.33], [-2.21, -8.06, 39.7], [-6.96, -7.89, 39.3], [-5.47, -0.86, 37.89], [-2.68, -7.63, 37.89], [-6.95, -7.89, 36.46], [-2.21, -8.05, 36.03], [-4.18, -8.33, 35.4], [-6.16, -8.62, 34.76], [-8.27, -8.79, 34.33], [-8.05, -6.91, 32.95], [-3.98, -0.16, 32.92], [-8.25, -8.81, 31.56], [-6.11, -8.66, 31.02], [-4.14, -8.37, 30.44], [-2.08, -8.17, 29.94], [-7.04, -7.82, 29.39], [-5.99, -4.6, 42.68], [-3.47, -6.88, 42.71], [-6.13, -6.55, 41.48], [-4.01, -6.39, 41.02], [-2.04, -6.11, 40.33], [-6.92, -5.84, 39.7], [-4.82, -5.67, 39.3], [-5.05, -7.53, 37.89], [-7.39, -5.4, 37.89], [-4.81, -5.66, 36.46], [-6.92, -5.83, 36.03], [-2.04, -6.11, 35.4], [-4.02, -6.4, 34.76], [-6.13, -6.56, 34.33], [-5.91, -4.68, 32.95], [-3.55, -6.83, 32.91], [-6.1, -6.59, 31.59], [-3.98, -6.43, 31.02], [-2.01, -6.16, 30.45], [-6.82, -5.93, 30.0], [-4.93, -5.6, 29.4]], "largest_force_eV_per_A": 0.038}, "notes_on_the_results": {"warnings": ["Alone, the slab of RbErO₂ has states deep in its gap, as a face that isn't fully reconstructed does. Its bare levels, the dipole and the work may therefore be far from a real surface's, and so may the line-up where the crystals hardly bond."]}, "run_times": ["structure search with the learned potential PET-MAD and D3 (156 atoms): 196 s on 16 vCPUs (Intel Xeon).", "r²SCAN+rVV10 potentials and edges of a bulk crystal in our DFT code (4 atoms): 5 s on 16 vCPUs (AMD EPYC).", "HSE06 band edges of a bulk crystal in our DFT code (4 atoms): 30 s on 16 vCPUs (Intel Xeon).", "r²SCAN+rVV10 relaxation of a slab in our DFT code, 3 runs (84 to 156 atoms): 402 to 6,169 s each on 16 vCPUs (AMD EPYC, Intel Xeon).", "r²SCAN+rVV10 single point of a slab in our DFT code, 2 runs (156 atoms): 2,639 to 3,739 s each on 60 vCPUs (AMD EPYC, Intel Xeon).", "r²SCAN+rVV10 relaxation of a slab in our DFT code (72 atoms): 90 s on 16 vCPUs (AMD EPYC).", "r²SCAN+rVV10 single point of a slab in our DFT code (72 atoms): 56 s on 16 vCPUs (AMD EPYC).", "r²SCAN+rVV10 single point of a slab in our DFT code, 2 runs (84 atoms): 322 to 450 s each on 16 vCPUs (Intel Xeon).", "r²SCAN+rVV10 relaxation of a slab in our DFT code (156 atoms): 4,421 s on 16 vCPUs (AMD EPYC)."]}